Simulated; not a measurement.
{"formula": "Ca2Ag2Ga", "space_group": "Immm", "property": "orbital make-up of the electronic states", "method": {"name": "r²SCAN, with Löwdin's projections of the states", "program": "our DFT code", "known_error": "In our tests on 61 crystals, our DFT code and VASP agreed within 0.05 eV on a centre and 1 point on a share nine times in ten, but another choice of orbitals often changes a share by 10 to 60% of itself, and typically moves a centre by 0.1 eV, or by 0.3 for an early metal's d and 0.7 for a metal's p."}, "notes": ["Our DFT code projects the states on free atoms' orbitals, made orthogonal by Löwdin's method, and our own script averages over energy, so counts and shares are approximate.", "A shell's centre is the mean energy of the middle 80% of its filled states, over all its element's atoms, and its marks are the means around their 10% and 90% points. Its count includes its share of the bonds, so a formally empty shell has one too.", "Energies are from the Fermi level, and states are counted down to −12 eV, or −17 for Ga 4s and Ga 4p. A shell may have gaps between its marks, so its centre is a mean and needn't be a level. Weight in a distant band can pull a mark far out, and the centre too.", "Densities of states are of both spins, and are converged to about 5%, except beside narrow peaks and in dips. Those at the Fermi level are averaged over about 0.1 eV, so beside a steep edge they take in its tail.", "The rest of the states lies in shells that aren't named, such as most elements' outer s, or in no orbital, as between the atoms. Most metals' empty p shells aren't projected on, so their neighbours' counts and shares take in part of that weight.", "The empty d shell of Ca is projected on for the shares, and not for the counts.", "The d shell of Ca is wide enough to take in part of the neighbours' states, so its weight at the Fermi level can be too high."], "structure": {"cell": {"a": 4.484, "b": 5.788, "c": 9.083}, "sites": [["Ca", "4i", 0, 0, 0.3029], ["Ag", "4g", 0, 0.2585, 0], ["Ga", "2b", 0, 0.5, 0.5]], "relaxed_in": "r²SCAN", "starting_structure": "a guess, made by putting other elements into another crystal's structure, and relaxing or resizing it with learned potentials"}, "values": {"filled_shells": {"Ag 4d": {"electrons_per_atom": 9.8, "centre_eV": -5.2, "lower_mark_eV": -5.8, "upper_mark_eV": -4.5}, "Ga 4s": {"electrons_per_atom": 1.6, "centre_eV": -6.06, "lower_mark_eV": -7.6, "upper_mark_eV": -2.1}, "Ga 4p": {"electrons_per_atom": 3.3, "centre_eV": -1.75, "lower_mark_eV": -5.1, "upper_mark_eV": -0.3}}, "states_at_the_fermi_level_per_eV_per_atom": 0.4, "mean_states_per_eV_per_atom_in_ranges_from_the_fermi_level": {"−1.5 to 0 eV": 0.47, "−0.3 to 0 eV": 0.5, "0 to 0.3 eV": 0.35, "0 to 1.5 eV": 0.53}, "shares_at_the_fermi_level_percent": {"Ga 4p": 38, "Ca 3d": 34, "Ag 4d": 5, "Ga 4s": 2, "the rest": 22}, "states_at_the_fermi_level_per_eV_per_atom_of_its_element": {"Ca 3d": 0.33, "Ag 4d": 0.045, "Ga 4s": 0.03, "Ga 4p": 0.76}}, "ground_state": {"method": "r²SCAN", "program": "our DFT code", "energy_above_hull_meV_per_atom": 24, "magnetic_order": "none"}, "notes_on_the_results": {"notes": ["Within 1.5 eV of the Fermi level the density of states, per eV and atom and averaged over about 0.1 eV, is highest (0.79) at +1.25 eV. Within 1.5 eV of the Fermi level it is lowest (0.32) at the lower end of that range."]}, "run_times": {"this_property": ["Our DFT code, r²SCAN single point with density of states, 2 runs (5 atoms, 9×9×9 k-mesh, 16×16×16 k-mesh for the density of states): 17 to 18 s each on 16 vCPUs (AMD EPYC).", "Of these, the runs added for the analysis of the shells (methods run: r²SCAN) used 4.5 vCPU-minutes.", "Of these, the runs added for the analysis of the Fermi level (methods run: r²SCAN) used 4.8 vCPU-minutes.", "A calculation may also rest on runs that weren't added for it."]}}